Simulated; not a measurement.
{"formula": "(H3O)Sc(H5O2)F5·2H2O", "space_group": "Pc", "property": "Bader charges", "method": {"name": "r²SCAN+rVV10, with Bader's analysis of the density", "program": "our DFT code", "known_error": "In our tests on over 100 crystals, our DFT code's and VASP's mean charges of an element differed by 0.01 e in the median, and by about 0.3 e at most, in perchlorates, where our DFT code's match a calculation with all the electrons."}, "notes": ["A Bader charge is not an oxidation state: in a salt it's usually smaller, and in an alloy it also counts how the atoms share the space.", "Our own script averages the atoms' charges, and gives any maximum of the density on a bond between two like atoms of a non-metal or metalloid to those atoms.", "The remaining notes are on the crystal's structure and ground state.", "The gap in r²SCAN+rVV10 is typically 20 to 30% too narrow, by our tests."], "structure": {"cell": {"a": 7.83, "b": 4.033, "c": 13.546, "beta": 107.16}, "sites": [["Sc", "2a", -0.0005, 0.0027, -0.0011], ["O", "2a", 0.1466, 0.3973, 0.7797], ["O", "2a", 0.4656, 0.3278, 0.168], ["O", "2a", 0.4969, 0.3541, 0.5068], ["O", "2a", 0.5252, 0.3259, 0.8246], ["O", "2a", 0.8453, 0.3969, 0.217], ["H", "2a", 0.1711, 0.2458, 0.7282], ["H", "2a", 0.1707, 0.2644, 0.8438], ["H", "2a", 0.3486, 0.2081, 0.1551], ["H", "2a", 0.3939, 0.2055, 0.4799], ["H", "2a", 0.4731, 0.4569, 0.1049], ["H", "2a", 0.4919, 0.4778, 0.2364], ["H", "2a", 0.5178, 0.4363, 0.8876], ["H", "2a", 0.6031, 0.2114, 0.5283], ["H", "2a", 0.6411, 0.2127, 0.8404], ["H", "2a", 0.8262, 0.2586, 0.1537], ["H", "2a", 0.8281, 0.2436, 0.271], ["H", "2a", 0.9908, 0.4999, 0.2469], ["F", "2a", 0.1811, 0.0068, 0.1398], ["F", "2a", 0.2074, 0.0237, 0.9415], ["F", "2a", 0.7951, 0.0179, 0.0599], ["F", "2a", 0.8259, 0.0024, 0.8575], ["F", "2a", 1.0004, 0.4952, 0.501]], "relaxed_in": "r²SCAN+rVV10", "starting_structure": "a guess, made by putting other elements into another crystal's structure, and relaxing or resizing it with learned potentials"}, "values": {"mean_charges_e": {"Sc": 2.25, "O": -1.26, "H": 0.66, "F": -0.78}, "mean_basin_volumes_Å3": {"Sc": 8.0, "O": 18.9, "H": 1.5, "F": 16.4}}, "ground_state": {"method": "r²SCAN+rVV10", "program": "our DFT code", "energy_above_hull_meV_per_atom": 0, "magnetic_order": "none"}, "run_times": {"this_property": ["Our DFT code, r²SCAN+rVV10 single point with Bader charges (46 atoms, 100 k-points): 35 s on 16 vCPUs (Intel Xeon)."]}}